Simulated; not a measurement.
{"series": "The 180° wall on (010), with the tetragonal pattern reversed and the polar layers in register, which is locally Pbca, moving so that the threefold oxygens pass through the cations' plane, into the next tetrahedron along c, in crystals of the fluorite family on their own lattices", "what_changes": "the crystal", "about": "These values are gathered from the members' own records, and the series may have further members that aren't given here. A pair of members is compared in the methods that have both. The methods disagree on it if two put it in opposite orders, each by more than any stated margin, and it's otherwise too close to tell if one is within that margin. Signs are counted likewise. A percentage is null where the mean size is within the margin. Agreement between methods doesn't show that they're right.", "quantities": [{"quantity": "the wall's energy, in mJ/m²", "methods_and_checks": ["Plane-wave PAW DFT at 0 K in the DFT code. r²SCAN+rVV10, r²SCAN and PBEsol each have their own structures, and the LDA and HSE06 are single points on the first's, scaled to their own lattices. No directly measured wall energy was found to check these against."], "members": [{"member": "HfO₂", "r²SCAN+rVV10": -38.5, "r²SCAN": -27.4, "PBEsol": -31.4, "LDA": -39.1, "HSE06": -20.8}, {"member": "Hf₀.₅Zr₀.₅O₂ (ordered, in planes that alternate along a)", "r²SCAN+rVV10": -30.5, "r²SCAN": -19.1, "PBEsol": -24.0, "LDA": -32.1, "HSE06": -12.4}, {"member": "Hf₀.₅Zr₀.₅O₂ (ordered, in planes that alternate along c)", "r²SCAN+rVV10": -30.5, "r²SCAN": -19.2, "PBEsol": -24.1, "LDA": -32.0, "HSE06": -12.4}, {"member": "Hf₀.₇₅Zr₀.₂₅O₂ (ordered, with one Zr in each 12-atom cell)", "r²SCAN+rVV10": -34.4, "r²SCAN": -23.2, "PBEsol": -27.6, "LDA": -35.2, "HSE06": -16.5}, {"member": "ZrO₂", "r²SCAN+rVV10": -22.6, "r²SCAN": -10.8, "PBEsol": -16.9, "LDA": -25.5, "HSE06": -3.7}, {"member": "Zr₀.₇₅Hf₀.₂₅O₂ (ordered, with one Hf in each 12-atom cell)", "r²SCAN+rVV10": -26.4, "r²SCAN": -14.9, "PBEsol": -20.4, "LDA": -28.5, "HSE06": -8.0}], "agreement": {"margin": 2.0, "all methods": {"on_each_member's_sign": {"agree": 6, "disagree": 0}, "on_each_pair's_order": {"agree": 14, "disagree": 0, "too_close_to_tell": 1}}, "r²SCAN against r²SCAN+rVV10": {"on_each_member's_sign": {"agree": 6, "disagree": 0}, "on_each_pair's_order": {"agree": 14, "disagree": 0, "too_close_to_tell": 1}, "mean_difference": 11.4, "mean_absolute_difference_as_percent_of_the_mean_size": 37.3, "mean_absolute_difference_in_changes_between_members_as_percent_of_their_mean_size": 4.3}, "PBEsol against r²SCAN+rVV10": {"on_each_member's_sign": {"agree": 6, "disagree": 0}, "on_each_pair's_order": {"agree": 14, "disagree": 0, "too_close_to_tell": 1}, "mean_difference": 6.42, "mean_absolute_difference_as_percent_of_the_mean_size": 21.0, "mean_absolute_difference_in_changes_between_members_as_percent_of_their_mean_size": 9.2}, "LDA against r²SCAN+rVV10": {"on_each_member's_sign": {"agree": 6, "disagree": 0}, "on_each_pair's_order": {"agree": 14, "disagree": 0, "too_close_to_tell": 1}, "mean_difference": -1.58, "mean_absolute_difference_as_percent_of_the_mean_size": 5.2, "mean_absolute_difference_in_changes_between_members_as_percent_of_their_mean_size": 15.0}, "HSE06 against r²SCAN+rVV10": {"on_each_member's_sign": {"agree": 6, "disagree": 0}, "on_each_pair's_order": {"agree": 14, "disagree": 0, "too_close_to_tell": 1}, "mean_difference": 18.2, "mean_absolute_difference_as_percent_of_the_mean_size": 59.7, "mean_absolute_difference_in_changes_between_members_as_percent_of_their_mean_size": 7.2}}}, {"quantity": "the barrier to one step of the whole wall, in mJ/m²", "methods_and_checks": ["Plane-wave PAW DFT at 0 K in the DFT code. r²SCAN+rVV10, r²SCAN and PBEsol each have their own structures, and the LDA and HSE06 are single points on the first's, scaled to their own lattices. These barriers are for a periodic cell, and none has been checked against a measurement. In AlN eight defects' effects on one changed by 100% of their mean size, on average, in a cell of twice the area."], "members": [{"member": "HfO₂", "note": "The barrier counts from the wall's own form, and a band can pass a monoclinic layer that lies lower than its images show.", "r²SCAN+rVV10": 235.3, "PBEsol": 231.5, "LDA": 244.8, "HSE06": 266.7}, {"member": "Hf₀.₅Zr₀.₅O₂ (ordered, in planes that alternate along a)", "note": "The barrier counts from the wall's own form, and a band can pass a monoclinic layer that lies lower than its images show.", "r²SCAN+rVV10": 208.7, "r²SCAN": 214.8, "PBEsol": 208.4, "LDA": 221.4, "HSE06": 242.7}, {"member": "Hf₀.₅Zr₀.₅O₂ (ordered, in planes that alternate along c)", "note": "The barrier counts from the wall's own form, and a band can pass a monoclinic layer that lies lower than its images show.", "r²SCAN+rVV10": 211.0, "PBEsol": 209.3, "LDA": 223.4, "HSE06": 244.2}, {"member": "Hf₀.₇₅Zr₀.₂₅O₂ (ordered, with one Zr in each 12-atom cell)", "note": "The barrier counts from the wall's own form, and a band can pass a monoclinic layer that lies lower than its images show.", "r²SCAN+rVV10": 238.8, "r²SCAN": 244.0, "PBEsol": 232.1, "LDA": 249.0, "HSE06": 269.3}, {"member": "ZrO₂", "note": "The barrier counts from the wall's own form, and a band can pass a monoclinic layer that lies lower than its images show.", "r²SCAN+rVV10": 184.1, "PBEsol": 186.5, "LDA": 199.5, "HSE06": 219.7}, {"member": "Zr₀.₇₅Hf₀.₂₅O₂ (ordered, with one Hf in each 12-atom cell)", "note": "The barrier counts from the wall's own form, and a band can pass a monoclinic layer that lies lower than its images show.", "r²SCAN+rVV10": 209.6, "r²SCAN": 217.5, "PBEsol": 209.9, "LDA": 222.4, "HSE06": 239.7}]}]}